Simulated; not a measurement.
{"formula": "MgIn2As2", "space_group": "P6_3/mmc", "property": "Bader charges", "method": {"name": "r²SCAN, with Bader's analysis of the density", "program": "our DFT code", "known_error": "In our tests on over 100 crystals, our DFT code's and VASP's mean charges of an element differed by 0.01 e in the median, and by about 0.3 e at most, in perchlorates, where our DFT code's match a calculation with all the electrons."}, "notes": ["A Bader charge is not an oxidation state: in a salt it's usually smaller, and in an alloy it also counts how the atoms share the space.", "Our own script averages the atoms' charges, and gives any maximum of the density on a bond between two like atoms of a non-metal or metalloid to those atoms.", "Electrons between the atoms, as in an electride, count as an atom's unless the density has a maximum there."], "structure": {"cell": {"a": 4.067, "c": 17.339}, "sites": [["Mg", "2a", 0, 0, 0], ["In", "4f", "1/3", "2/3", 0.169], ["As", "4f", "1/3", "2/3", 0.593]], "relaxed_in": "r²SCAN", "starting_structure": "a guess, made by putting other elements into another crystal's structure, and relaxing or resizing it with learned potentials"}, "values": {"mean_charges_e": {"Mg": 1.64, "In": 0.6, "As": -1.42}, "mean_basin_volumes_Å3": {"Mg": 6.8, "In": 25.9, "As": 32.8}}, "ground_state": {"method": "r²SCAN", "program": "our DFT code", "energy_above_hull_meV_per_atom": 62, "magnetic_order": "none"}, "run_times": {"this_property": ["Our DFT code, r²SCAN single point with Bader charges (10 atoms, 432 k-points): 18 s on 4 vCPUs (AMD EPYC)."]}}